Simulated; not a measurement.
{"formula": "Gd3Pt2Si4", "space_group": "C2/m", "property": "plasma frequency and Fermi velocity", "method": {"name": "r²SCAN", "program": "The DFT code and BoltzTraP2 26.3.1", "known_error": "In our tests on 28 metals, its plasma frequencies missed the measured ones by 13% in the median and were mostly too high, most of all in the magnets Fe and FeSn, at 1.7 and 2.6 times the measured."}, "notes": ["BoltzTraP2 interpolated the bands from 9994 irreducible k-points. The sums over the Fermi surface are at 300 K, without spin–orbit coupling. The plasma frequency is Drude's, unscreened. All electrons are taken to have one mean free path λ, which isn't calculated. Correlations that make electrons heavier are left out.", "These are the figures of the magnetic order that is given, and can change much with that order.", "The remaining notes are on the crystal's structure and ground state.", "r²SCAN can choose the wrong magnetic order in a metal."], "caution": "The crystal's structure or ground state is in some doubt; see the notes after the results.", "structure": {"cell": {"a": 10.933, "b": 4.112, "c": 8.206, "beta": 100.75}, "sites": [["Gd", "2a", 0, 0, 0], ["Gd", "4i", 0.3341, 0, 0.3348], ["Pt", "4i", 0.3914, 0, 0.7217], ["Si", "4i", 0.0523, 0, 0.3868], ["Si", "4i", 0.2754, 0, 0.9369]], "relaxed_in": "r²SCAN", "starting_structure": "a guess, made by putting other elements into another crystal's structure, and relaxing or resizing it with learned potentials"}, "values": {"plasma_frequency_eV": 2.71, "rms_fermi_velocity_1e5_m_per_s": 3.7, "resistivity_times_mean_free_path_1e-16_ohm_m2": 27.1, "lowest_plasma_frequency_eV": 2.04, "highest_plasma_frequency_eV": 3.18, "resistivity_times_mean_free_path_along_best_axis_1e-16_ohm_m2": 20.1, "resistivity_times_mean_free_path_along_worst_axis_1e-16_ohm_m2": 44.7}, "ground_state": {"method": "r²SCAN", "program": "dft", "energy_above_hull_meV_per_atom": 7, "magnetic_order": "antiferromagnetic", "kind_of_order_is_decided_in_this_method": false}, "notes_on_the_results": {"notes": ["The plasma frequency is 3.18 eV along b, 2.78 at 6° from [10−1] and 2.04 at 22° from [101], with a root mean square of 2.71. On their own k-mesh, these sums have 0.41 states per eV and atom at the Fermi level.", "The resistivity times λ is 20.1 × 10⁻¹⁶ Ω m² along b, 26.1 at 7° from [10−1] and 44.7 at 24° from [101], with a harmonic mean of 27.1.", "The remaining notes are on the crystal's structure and ground state.", "The magnetic order is undecided, since the lowest states are too close to rank with confidence."]}, "run_times": {"this_property": ["r²SCAN single point with band energies, 51 runs (18 atoms, 240 k-points, spin-polarised): from 38 s (bands at 357 k-points) to 5.0 min (bands at 320 k-points) on 16 vCPUs, summing to 74 min.", "BoltzTraP2, band interpolation and Boltzmann transport, 4 runs (18 atoms, 16 bands): from 5 s (64 irreducible k-points) to 17 s (1,231 irreducible k-points) on 4 vCPUs (AMD EPYC), summing to 38 s.", "BoltzTraP2, band interpolation and Boltzmann transport, 2 runs (18 atoms, 16 bands): 27 s (3,289 irreducible k-points) and 4.7 min (9,994 irreducible k-points) on 32 vCPUs (AMD EPYC).", "Together these used 23 vCPU-hours."]}}